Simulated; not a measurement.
{"formula": "La3AuSiS7", "space_group": "P6_3", "property": "elastic stiffness", "method": {"name": "r²SCAN, from the stresses under strains of about 1% with the atoms relaxed, at 0 K", "program": "dft", "known_error": "In our tests of r²SCAN on semiconductors and insulators without moments, the bulk modulus was typically 6% from the measured one (167 crystals), and the shear modulus 4%, mostly too high (57)."}, "notes": ["The constants are the independent ones, in Voigt's notation, with x along a and y in the plane of a and b.", "The first three moduli are a polycrystal's, as Hill's means of Reuss's and Voigt's bounds, and they give the sound speeds and the Debye temperature. The hydrostatic bulk modulus is a single crystal's, in the limit of zero pressure. The minimum conductivity is Cahill's estimate of what vibrations alone would carry in the same solid fully disordered, at high temperature, and isn't the crystal's.", "An elastically stable crystal can still have unstable vibrations.", "The values leave out spin–orbit coupling.", "The remaining notes are on the crystal's structure and ground state.", "The gap in r²SCAN is typically 20 to 30% too narrow, by our tests.", "With spin–orbit coupling a gap in r²SCAN is usually too narrow, so it needn't be nearer the real one than the gap without."], "values": {"bulk_modulus_GPa": 67.5, "shear_modulus_GPa": 34.4, "young_modulus_GPa": 88.3, "poisson_ratio": 0.28, "elastically_stable": true, "elastic_constants_GPa": {"C11": 114, "C12": 40.3, "C13": 46.2, "C33": 115, "C44": 32.8}, "density_g_per_cm3": 5.18, "hydrostatic_bulk_modulus_GPa": 67.5, "bulk_modulus_bounds_GPa": [67.5, 67.5], "shear_modulus_bounds_GPa": [34.4, 34.5], "universal_anisotropy_index": 0.01, "bulk_over_shear_modulus": 1.96, "young_moduli_along_x_y_z_GPa": [90.2, 90.2, 87.6], "linear_compressibilities_along_x_y_z_per_TPa": [5.12, 5.12, 4.57], "longitudinal_sound_speed_km_per_s": 4.68, "transverse_sound_speed_km_per_s": 2.58, "mean_sound_speed_km_per_s": 2.87, "debye_temperature_K": 300, "minimum_lattice_thermal_conductivity_W_per_m_K": 0.67}, "structure": {"cell": {"a": 10.446, "c": 5.874}, "sites": [["La", "6c", 0.1219, 0.3585, 0], ["Au", "2a", 0, 0, 0.0223], ["Si", "2b", "1/3", "2/3", 0.4115], ["S", "2b", "1/3", "2/3", 0.7702], ["S", "6c", 0.0879, 0.2636, 0.512], ["S", "6c", 0.1183, 0.5915, 0.2712]], "relaxed_in": "r²SCAN", "starting_structure": "a guess, made by putting other elements into another crystal's structure, and relaxing or resizing it with learned potentials"}, "ground_state": {"method": "r²SCAN", "program": "dft", "energy_above_hull_meV_per_atom": 0, "magnetic_order": "none"}, "run_times": {"this_property": ["r²SCAN relaxation in a fixed cell for the elastic constants, 5 runs (24 atoms, 45 k-points): from 26 s (3 steps) to 89 s (6 steps) on 16 vCPUs (AMD EPYC), summing to 4.5 min."]}}